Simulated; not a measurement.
{"material": "Pbcn Mo₂C(010) on P2₁ Te₂O₅(001)", "family": "metals on semiconductors and insulators", "design": {"substrate": "Te2O5", "film": "Mo2C", "fit": 1}, "method": "One abrupt interface between two stoichiometric slabs in vacuum, at 0 K, with the film strained to the substrate. Indices are on the axes of each space group's standard setting. Each crystal was relaxed beforehand in r²SCAN+rVV10 in VASP. The learned potential PET-MAD ranked its faces and endings, and with D3 chose the arrangement, and but for magnetic metals and some other magnets set the film's thinning and inner displacements and each slab's far face, which DFT holds as they are. r²SCAN+rVV10 in our DFT code (PAW, 480 eV, dipole correction) relaxed up to 6 Å on each side of the interface, and the same atoms of each slab alone, for up to three pairs of endings. The values are those of the pair with the highest work of separation less the cost of its two cuts, which is the potential's less what the bare slabs gain in DFT. Band edges are those of the unstrained bulk crystals in HSE06, plus any spin–orbit shift from r²SCAN in VASP, lined up by the atoms' potentials in each slab's middle, and followed to the interface along any field there.", "check_against_measurements": {"summary": "The barriers were compared with published measurements on 249 pairs, whatever face was measured and with a pair's two barriers related by its measured gap, and were 0.45 eV off for electrons and 0.53 for holes (root mean square), with the largest misses on wide gaps. Their differences between two substrates under one metal beat predicting none, though for electrons only narrowly without the gaps of over 5 eV, but those between two metals on one substrate didn't: they were 0.44 eV off against 0.38, though 70% of those measured at 0.2 eV or more had the right sign. The works were compared with those of 62 pairs, mostly from liquid drops on ceramics or glass and then raised by 28% (the median by which the solid metals' calculated surface energies exceed their liquids' measured surface tensions), and were 0.76 J/m² too high on average, most of all on nitrides, SiC and diamond, and their differences were worse than predicting none (1.04 against 0.54 J/m²). The dipole is unchecked. Where two metals' barriers were calculated to differ by 0.65 eV or more, the measured difference was typically a third of that, so a ranking of metals is the calculation's, and may not hold in real contacts. The 25 electron barriers that were calculated at 0.6 eV or less, with 1.5 eV or more for holes, were 0.5 eV too low on average. About a fifth of the library was added after this comparison: most of its magnets, ordered alloys and semimetals, every crystal of over 24 atoms, and those with Pr, Nd or a noble gas. Eleven electron barriers with those metals, seven of them Cr's, were then 0.77 eV off, or 0.43 without Cr on BN, which was 2.2 eV too low. Three more were stopped unfinished.", "properties": {"electron barrier": {"bar": "missed, with an error in a change of substrate of 0.63 eV, against a bar of 0.40 and 1.31 for predicting no change", "least_change_taken_as_resolved": "0.65 eV"}, "hole barrier": {"bar": "missed, with an error in a change of substrate of 0.80 eV, against a bar of 0.40 and 1.71 for predicting no change", "least_change_taken_as_resolved": "0.8 eV"}}, "failed": {"a barrier's change between two metals on one substrate": "an error of 0.44 eV, against a bar of 0.40 and 0.38 for predicting no change", "work of separation": "an error in a change of 1.04 J/m², against a bar of 0.45 and 0.54 for predicting no change"}}, "known_limit": "Against measurements of liquid metals on crystals with a gap, this method's works of separation did worse than predicting no change. They are those of ideal, clean faces, and can be many times the measured ones, above all on diamond, SiC and nitrides.", "warnings": ["Nothing tests how far the two crystals would react in time, or whether this interface could be grown. Other faces, endings or oxygen contents can give very different values."], "caution": "Some of these results are doubtful; see the notes after them.", "substrate": {"formula": "Te2O5", "space_group": "P2_1", "lattice_lengths_A": [5.371, 4.681, 7.903], "face": "(001)", "cells_in_the_ending": 1, "outer_planes_before_relaxing": "O, Te at 0.8 Å, O₂ at 2.1 Å, O₂ at 3.0 Å (the cut goes through a plane of O₂, and leaves it partly filled, with O)", "on_the_relaxed_bare_face": "each element's outermost atom lies at a depth of 0.0 Å for O and 0.8 Å for Te", "hse06_gap_eV": 3.33, "r2scan_rvv10_gap_without_spin_orbit_coupling_eV": 2.56, "spin_orbit_coupling_included": true, "bare_ionisation_energy_eV": 8.28, "bare_electron_affinity_eV": 4.94}, "film": {"formula": "Mo2C", "space_group": "Pbcn", "lattice_lengths_A": [4.721, 6.046, 5.207], "face": "(010)", "cells_in_the_ending": 1, "outer_planes_before_relaxing": "Mo₂C, Mo₂C at 1.5 Å", "on_the_relaxed_bare_face": "each element's outermost atom lies at a depth of 0.0 Å for C and 0.2 Å for Mo", "note": "The lattice lengths are the unstrained crystal's, and the bare levels the strained film's.", "bare_work_function_eV": 4.45}, "fit": "1 cell of Mo₂C(010) on 1 of Te₂O₅(001), with [100] along [010], in 25.1 Å² and 66 atoms; the film is strained by +3.1% and −0.9% in the plane and −1.0% along its normal", "values": {"electron_barrier_eV": 0.72, "hole_barrier_eV": 2.62, "work_of_separation_J_per_m2": 2.55, "shortest_distance_across_A": 1.87, "interface_dipole_eV": -1.21}, "standard_errors": {}, "definitions": {"electron_barrier_eV": "The substrate's conduction edge less the Fermi level.", "hole_barrier_eV": "The Fermi level less the substrate's valence edge.", "work_of_separation_J_per_m2": "The energy to part the interface into two relaxed slabs, with the film still strained.", "shortest_distance_across_A": "The shortest distance between an atom of the substrate and one of the film.", "interface_dipole_eV": "How far joining raises the film's levels against the substrate's, from where a common vacuum level puts them."}, "search": ["the learned potential PET-MAD, with D3's dispersion, relaxed 32 placings of 2 pairs of endings, and has a work of separation of 2.56 J/m² for this one", "Te₂O₅ ends, before relaxing and in one cell of its face, in O, Te at 0.8 Å, O₂ at 2.1 Å, O₂ at 3.0 Å (the cut goes through a plane of O₂, and leaves it partly filled, with O)", "Mo₂C ends, before relaxing and in one cell of its face, in Mo₂C, Mo₂C at 1.5 Å"], "other_endings": ["in the same DFT with Mo₂C ending in another arrangement of the same planes, which ranks 0.34 J/m² behind: electron barrier 0.44 eV, hole barrier 2.90 eV, dipole −1.18 eV and work of separation 2.15 J/m², with a bare work function of 4.19 eV for Mo₂C and Mo–O nearest across (its joined cell's furthest atom, of O, moved 0.39 Å)"], "bonding": "shortest distance across 1.87 Å (Mo–O, the film's atom first); contacts within 1.17 times their covalent radii and 0.7 Å of both atoms' shortest: Mo–O 8.0 per nm² at 1.87–1.96 Å", "structure": {"cell_A": [[4.681, 0.0, 0.0], [0.0, 5.371, 0.0], [0.0, 0.0, 48.0]], "symbols": "O Te O O O O Te Te O O O O Te O O Te O O O O Te Te O O O O Te O O Te O O O O Te Te O O O O Te O Mo Mo C C Mo Mo Mo Mo C C Mo Mo Mo Mo C C Mo Mo Mo Mo C C Mo Mo", "substrate_atoms": 42, "positions_from_the_learned_potential_A": [[1.76, 0.84, 6.67], [0.27, 1.3, 7.56], [0.95, 2.68, 8.79], [0.42, 5.3, 8.94], [3.0, 1.24, 9.76], [3.07, 3.91, 9.8], [1.83, 2.62, 10.47], [4.15, 5.28, 10.62], [0.73, 3.98, 11.29], [0.68, 1.3, 11.32], [2.79, 2.54, 12.13], [3.33, 5.24, 12.31], [2.35, 1.25, 13.49], [3.99, 1.57, 14.33], [1.65, 2.97, 14.43], [0.01, 3.29, 15.26], [0.98, 4.67, 16.44], [0.44, 2.01, 16.62], [3.06, 3.3, 17.42], [3.05, 0.62, 17.46], [1.84, 4.66, 18.09], [4.18, 1.94, 18.29], [0.71, 0.62, 18.92], [0.72, 3.31, 18.96], [2.78, 4.59, 19.76], [3.33, 1.94, 19.94], [2.35, 3.32, 21.12], [3.99, 3.63, 21.96], [1.65, 5.04, 22.05], [0.01, 5.35, 22.89], [1.01, 1.37, 24.09], [0.37, 4.07, 24.28], [3.21, 0.26, 25.19], [2.77, 2.99, 25.2], [1.78, 1.43, 25.8], [4.14, 4.1, 25.98], [0.43, 2.58, 26.59], [0.85, 5.3, 26.63], [2.63, 1.63, 27.51], [3.33, 4.27, 27.76], [3.71, 0.61, 28.75], [1.0, 2.41, 29.56], [0.04, 0.64, 41.11], [1.95, 4.15, 41.11], [1.0, 2.39, 41.33], [3.34, 5.08, 39.82], [4.53, 3.33, 39.75], [2.16, 1.46, 39.76], [2.15, 4.15, 38.31], [4.53, 0.64, 38.31], [3.34, 2.39, 38.28], [1.0, 5.08, 36.78], [2.19, 1.46, 36.78], [4.49, 3.32, 36.78], [4.49, 0.64, 35.33], [2.19, 4.14, 35.32], [1.0, 2.39, 35.32], [3.34, 5.07, 33.85], [4.53, 3.3, 33.77], [2.14, 1.47, 33.78], [2.14, 4.14, 32.39], [4.53, 0.65, 32.41], [3.34, 2.4, 32.24], [0.97, 5.08, 30.86], [2.05, 1.41, 30.88], [0.03, 3.32, 30.88]], "relaxed_positions_A": [[1.76, 0.84, 6.67], [0.27, 1.3, 7.56], [0.95, 2.68, 8.79], [0.42, 5.3, 8.94], [3.0, 1.24, 9.76], [3.07, 3.91, 9.8], [1.83, 2.62, 10.47], [4.15, 5.28, 10.62], [0.73, 3.98, 11.29], [0.68, 1.3, 11.32], [2.79, 2.54, 12.13], [3.33, 5.24, 12.31], [2.35, 1.25, 13.49], [3.99, 1.57, 14.33], [1.65, 2.97, 14.43], [0.01, 3.29, 15.26], [0.98, 4.67, 16.44], [0.44, 2.01, 16.62], [3.06, 3.3, 17.42], [3.05, 0.62, 17.46], [1.84, 4.66, 18.09], [4.18, 1.94, 18.29], [0.71, 0.62, 18.92], [0.72, 3.31, 18.96], [2.78, 4.59, 19.76], [3.33, 1.94, 19.94], [2.35, 3.32, 21.12], [3.99, 3.63, 21.96], [1.65, 5.04, 22.05], [0.01, 5.35, 22.89], [1.01, 1.36, 24.07], [0.35, 4.07, 24.26], [3.19, 0.23, 25.16], [2.77, 2.97, 25.17], [1.78, 1.43, 25.77], [4.13, 4.09, 25.96], [0.43, 2.58, 26.55], [0.85, 5.29, 26.57], [2.64, 1.63, 27.45], [3.32, 4.27, 27.71], [3.69, 0.62, 28.73], [1.05, 2.41, 29.52], [0.06, 0.6, 41.15], [1.96, 4.11, 41.15], [1.01, 2.35, 41.37], [3.35, 5.04, 39.86], [4.54, 3.29, 39.79], [2.17, 1.42, 39.8], [2.16, 4.11, 38.35], [4.54, 0.6, 38.35], [3.35, 2.35, 38.32], [1.01, 5.04, 36.83], [2.2, 1.42, 36.82], [4.5, 3.28, 36.82], [4.5, 0.6, 35.35], [2.2, 4.1, 35.34], [1.01, 2.35, 35.35], [3.35, 5.04, 33.86], [4.54, 3.25, 33.79], [2.16, 1.44, 33.79], [2.14, 4.09, 32.42], [4.55, 0.59, 32.43], [3.36, 2.35, 32.22], [0.98, 5.04, 30.86], [2.04, 1.38, 30.86], [0.08, 3.27, 30.87]], "largest_force_eV_per_A": 0.068}, "notes_on_the_results": {"warnings": ["Te₂O₅'s bare levels, and so the dipole, are those of its partly filled plane, and may be far from a real surface's. So may the line-up, where the crystals hardly bond.", "The joined cell has rearranged, moving an atom of O in Te₂O₅ by 2.7 Å, and another search could end elsewhere.", "The crystals have begun to react or mix, and the values include that. These atoms have lost at least half of their shortest bonds to their own crystal, and are bonded to the other: 1 O of Te₂O₅ (from Te to Mo)."]}, "run_times": ["structure search with the learned potential PET-MAD and D3 (66 atoms): 242 s on 16 vCPUs (Intel Xeon).", "r²SCAN+rVV10 potentials and edges of a bulk crystal in our DFT code (14 atoms): 13 s on 16 vCPUs (AMD EPYC).", "HSE06 band edges of a bulk crystal in our DFT code (14 atoms): 17 s on 16 vCPUs (AMD EPYC).", "r²SCAN+rVV10 relaxation of a slab in our DFT code, 5 runs (24 to 66 atoms): 58 to 170 s each on 16 vCPUs (AMD EPYC, Intel Xeon).", "r²SCAN+rVV10 single point of a slab in our DFT code, 5 runs (24 to 66 atoms): 26 to 124 s each on 16 vCPUs (AMD EPYC, Intel Xeon)."]}